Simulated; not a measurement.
{"series": "Light impurities in CoSi, at Si vacancies", "what_changes": "the guest", "about": "These values are gathered from the members' own records, and the series may have further members that aren't given here. A pair of members is compared in the methods that have both. The methods disagree on it if two put it in opposite orders, each by more than any stated margin, and it's otherwise too close to tell if one is within that margin. Signs are counted likewise. A percentage is null where the mean size is within the margin. Agreement between methods doesn't show that they're right.", "quantities": [{"quantity": "the static solution energy from the guest's element, with the removed atom going to its own pure element, in eV", "methods_and_checks": ["Calculated in VASP, in an ideal crystal, at r²SCAN's structures, which began from learned potentials' searches. The other methods are single points. We found no sound measurement for this sort of guest and host, so these values are unchecked."], "members": [{"member": "H", "note": "The guest's element is taken as H₂ gas. Its own record lists a doubt.", "r²SCAN": 2.23, "r²SCAN+rVV10": 2.33, "PBEsol": 2.4, "RPBE": 2.2}, {"member": "He", "note": "The guest's element is taken as He gas. Its own record lists a doubt.", "r²SCAN": 4.8, "r²SCAN+rVV10": 4.92, "PBEsol": 5.05, "RPBE": 4.58}, {"member": "B", "note": "The guest's element is taken as α-rhombohedral B. Its own record lists a doubt.", "r²SCAN": 1.65, "r²SCAN+rVV10": 1.68, "PBEsol": 1.74, "RPBE": 1.58}, {"member": "C", "note": "The guest's element is taken as diamond, which is not its standard state. Its own record lists a doubt.", "r²SCAN": 4.06, "r²SCAN+rVV10": 4.11, "PBEsol": 4.09, "RPBE": 3.79}, {"member": "N", "note": "The guest's element is taken as N₂ gas. Its own record lists a doubt.", "r²SCAN": 3.95, "r²SCAN+rVV10": 3.92, "PBEsol": 3.86, "RPBE": 3.97}, {"member": "O", "note": "The guest's element is taken as O₂ gas. Its own record lists a doubt.", "r²SCAN": 1.88, "r²SCAN+rVV10": 1.9, "PBEsol": 2.2, "RPBE": 2.1}, {"member": "F", "note": "The guest's element is taken as F₂ gas. Its own record lists a doubt.", "r²SCAN": 2.2, "r²SCAN+rVV10": 2.22, "PBEsol": 2.54, "RPBE": 2.31}, {"member": "P", "note": "The guest's element is taken as P₂ gas, which is not its standard state. Its own record lists a doubt.", "r²SCAN": -0.44, "r²SCAN+rVV10": -0.62, "PBEsol": -0.73, "RPBE": -0.15}, {"member": "S", "note": "The guest's element is taken as S₂ gas, which is not its standard state. Its own record lists a doubt.", "r²SCAN": 1.73, "r²SCAN+rVV10": 1.56, "PBEsol": 1.24, "RPBE": 1.84}, {"member": "Cl", "note": "The guest's element is taken as Cl₂ gas. Its own record lists a doubt.", "r²SCAN": 4.73, "r²SCAN+rVV10": 4.61, "PBEsol": 4.34, "RPBE": 4.63}, {"member": "Ar", "note": "The guest's element is taken as Ar gas. Its own record lists a doubt.", "r²SCAN": 10.3, "r²SCAN+rVV10": 10.22, "PBEsol": 9.77, "RPBE": 9.95}, {"member": "Br", "note": "The guest's element is taken as Br₂ gas, which is not its standard state. Its own record lists a doubt.", "r²SCAN": 5.65, "r²SCAN+rVV10": 5.49, "PBEsol": 4.99, "RPBE": 5.36}, {"member": "I", "note": "The guest's element is taken as I₂ gas, which is not its standard state. Its own record lists a doubt.", "r²SCAN": 6.4, "r²SCAN+rVV10": 6.19, "PBEsol": 5.63, "RPBE": 6.11}], "agreement": {"margin": 0.03, "all methods": {"on_each_member's_sign": {"agree": 13, "disagree": 0}, "on_each_pair's_order": {"agree": 73, "disagree": 5}}, "r²SCAN+rVV10 against r²SCAN": {"on_each_member's_sign": {"agree": 13, "disagree": 0}, "on_each_pair's_order": {"agree": 76, "disagree": 1, "too_close_to_tell": 1}, "mean_difference": -0.0469, "mean_absolute_difference_as_percent_of_the_mean_size": 2.6, "mean_absolute_difference_in_changes_between_members_as_percent_of_their_mean_size": 4.4}, "PBEsol against r²SCAN": {"on_each_member's_sign": {"agree": 13, "disagree": 0}, "on_each_pair's_order": {"agree": 75, "disagree": 2, "too_close_to_tell": 1}, "mean_difference": -0.155, "mean_absolute_difference_as_percent_of_the_mean_size": 8.8, "mean_absolute_difference_in_changes_between_members_as_percent_of_their_mean_size": 15.0}, "RPBE against r²SCAN": {"on_each_member's_sign": {"agree": 13, "disagree": 0}, "on_each_pair's_order": {"agree": 75, "disagree": 2, "too_close_to_tell": 1}, "mean_difference": -0.0669, "mean_absolute_difference_as_percent_of_the_mean_size": 4.7, "mean_absolute_difference_in_changes_between_members_as_percent_of_their_mean_size": 8.1}}}, {"quantity": "the static binding energy of an interstitial guest to the vacancy, positive where they attract, in eV", "methods_and_checks": ["Calculated in VASP, in an ideal crystal, at r²SCAN's structures, which began from learned potentials' searches. The other methods are single points. We found no sound measurement for this sort of guest and host, so these values are unchecked."], "members": [{"member": "H", "note": "Its own record lists a doubt.", "r²SCAN": 1.39, "r²SCAN+rVV10": 1.41, "PBEsol": 1.34, "RPBE": 1.25}, {"member": "He", "note": "Its own record lists a doubt.", "r²SCAN": 4.0, "PBEsol": 3.79, "RPBE": 3.71}, {"member": "B", "note": "Its own record lists a doubt.", "PBEsol": 4.2, "RPBE": 3.57}, {"member": "C", "note": "Its own record lists a doubt.", "PBEsol": 3.24, "RPBE": 2.72}, {"member": "N", "note": "Its own record lists a doubt.", "PBEsol": 2.0, "RPBE": 1.63}, {"member": "O", "note": "Its own record lists a doubt.", "PBEsol": 2.11, "RPBE": 1.91}, {"member": "F", "note": "Its own record lists a doubt.", "PBEsol": 3.46, "RPBE": 3.15}, {"member": "P", "note": "Its own record lists a doubt.", "r²SCAN": 8.14, "r²SCAN+rVV10": 8.34, "PBEsol": 8.24, "RPBE": 7.27}, {"member": "S", "note": "Its own record lists a doubt.", "r²SCAN": 7.44, "r²SCAN+rVV10": 7.65, "PBEsol": 7.59, "RPBE": 6.57}, {"member": "Cl", "note": "Its own record lists a doubt.", "r²SCAN": 6.9, "r²SCAN+rVV10": 7.07, "PBEsol": 7.04, "RPBE": 6.28}, {"member": "Ar", "note": "Its own record lists a doubt.", "r²SCAN": 7.39, "r²SCAN+rVV10": 7.58, "PBEsol": 7.4, "RPBE": 6.59}, {"member": "Br", "note": "Its own record lists a doubt.", "r²SCAN": 8.21, "r²SCAN+rVV10": 8.44, "PBEsol": 8.39, "RPBE": 7.4}, {"member": "I", "note": "Its own record lists a doubt.", "r²SCAN": 8.62, "r²SCAN+rVV10": 8.84, "PBEsol": 8.63, "RPBE": 7.52}]}]}